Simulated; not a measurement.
{"reaction": "Rh(acac)(cod) + AlH(CH3)2 → RhH(cod) + Al(acac)(CH3)2", "what": "Exchange of ligands in the gas: acac on Rh changes places with H on the Al of AlH(CH3)2.", "abbreviations": {"acac": "acetylacetonate, C5H7O2", "cod": "1,5-cyclooctadiene, C8H12"}, "about": "One reaction of two uncharged molecules in the gas. The first is a precursor for atomic layer or chemical vapour deposition, a fragment of one or the product of its earlier exchanges, and the other a co-reactant, etchant, by-product or radical that it may meet. Such reactions run where doses overlap, and are only analogues of those on a surface. The reaction was listed by rule, so the same pair may react faster in another way, and its molecules may never have been made. Each is taken as a monomer, though some, such as BH3 and many of Al's, dimerise. Formulas show which atoms are joined, and no multiple bonds.", "method": {"program": "PySCF 2.15.1, in Gaussian basis sets with density fitting. Elements beyond Kr have scalar-relativistic core potentials, and lighter ones no relativity.", "search": "The learned potential OrbMol-v2 searched each molecule's shapes, conformers and spins. It sought the path from random guesses with the bonds half made, and by drawing the free molecules together, and followed each saddle down on both sides. Isomers of one complex are taken to interconvert freely.", "structures": "The lowest few forms of each molecule and the lowest path's saddles were relaxed in ωB97X-D3(BJ), in def2-TZVP with def2-SVP on C and H. So were that path's intermediates, and the reactants' complex and the deepest one where the potential binds them by over 34 kJ/mol, in one whole spin. That functional also gave the harmonic vibrations (by finite differences), the dipoles, the Mayer bond orders and the Hirshfeld charges, whose free atoms are spherical, spin-restricted Hartree–Fock ones.", "energies": "Single points on those structures in def2-TZVPD, with no counterpoise correction. ωB97M-V is the main method, and each molecule has the spin that is lowest in it. Open shells are unrestricted, and so is a singlet saddle, pair's complex or molecule with a partly filled d shell, where ωB97X-D3(BJ) finds that lower. Those states were tested for stability only in that functional, from which the others start. The d⁰ molecules of Cr, Ru and Os were tested too, unless a doubt says otherwise, but are taken as open shells only where all four functionals prefer that by 8 kJ/mol or more, since exact exchange favours it. Other singlet molecules are restricted and untested. r²SCAN has no exact exchange, and usually puts barriers too low. Spin–orbit coupling is left out, but for the levels of free O, OH and halogen atoms, which are from separate first-order PBE0 runs in our DFT code.", "thermal_terms": "Ideal gases at 1 bar, of rigid rotors with unscaled harmonic vibrations, each in one conformer. The entropy of modes under about 100 cm⁻¹ is damped by Grimme's formula. All the methods share these terms.", "rates": "Transition-state theory from the free reactants over each saddle, with Eckart's tunnelling. That is in series with their meeting, as hard spheres 5 Å across, and with the products' parting, by detailed balance with such a meeting (or for a single product, with its falling apart at kT/h). They're forward rates, in the limit of high pressure, with any complex in a steady state. An error of 10 kJ/mol changes one eightfold at 300 °C. The shared entropies' error can be tenfold too, and isn't in the spread."}, "known_errors": ["Against measurements on small molecules, ωB97M-V missed three of our five marks. Its reaction enthalpies are off by 7 kJ/mol on average (8%) in 27 cases with no transition metal, which passed, and by 20 (24%) in 14 with one, which missed. Its 16 rates of abstraction are off threefold on average, which passed. Its 12 other rates are off twentyfold, and their changes between like cases by 106%, which missed. The worst are its only two of transition metals: Ti(NMe2)4 with NH3 is ten million times too slow, for no known reason, and Fe(CO)4 with H2, which changes spin, 20,000 times too fast. Its 20 activation energies are off by 7 kJ/mol (42%), which missed. In that order CCSD(T), which lacks that Ti case, is off by 6%, 16%, elevenfold, eightfold and 21%. Four more cases have no calculated rate. Nearly all the rates are of silanes and germanes, and none is of Mo, W, Ru, Rh or Ir, nor of an exchange between centres, a silylation, an addition to an oxo or a transfer of O.", "In 47 random cases with a rate, most of them small, a separate search from other random starts gave one over ten times higher in 1 (2%), by 300,000 times, and over ten times lower in 2.", "DFT refines only the potential's lowest saddle for a stage, unless that fails. "], "molecules": {"Rh(acac)(cod)": {"spin": "singlet", "reacting_bonds": ["Rh–O 2.05 Å, order 0.35; summed over that group's 2 donor atoms, 0.70"], "charges_e": ["Rh +0.34"], "dipole_D": 0.47, "symmetry_number": 2}, "AlH(CH3)2": {"spin": "singlet", "reacting_bonds": ["Al–H 1.59 Å, order 0.94"], "charges_e": ["Al +0.55"], "dipole_D": 0.75, "symmetry_number": 2}, "RhH(cod)": {"spin": "singlet", "reacting_bonds": ["Rh–H 1.59 Å, order 0.89"], "charges_e": ["Rh +0.26"], "dipole_D": 2.25, "symmetry_number": 1}, "Al(acac)(CH3)2": {"spin": "singlet", "reacting_bonds": ["Al–O 1.85 Å, order 0.67; summed over that group's 2 donor atoms, 1.34"], "charges_e": ["Al +0.50"], "dipole_D": 4.59, "symmetry_number": 2}}, "reaction_enthalpy_at_298_K_kJ_mol": {"ωB97M-V": -78.7, "PW6B95-D3(BJ)": -82.7, "PBE0-D3(BJ)": -80.7, "r²SCAN-D4": -76.0, "range": "6.7 kJ/mol, 8% of their mean size", "signs": "agree"}, "of_which_zero_point_kJ_mol": 2.8, "reaction_entropy_at_298_K_J_mol_K": 9.3, "ωB97M-V_reaction_free_energy_at_1_bar_kJ_mol": {"100 °C": -82.7, "200 °C": -84.5, "300 °C": -86.4, "400 °C": -88.4}, "paths": [{"whole_spin": "singlet", "tries": 96, "path": "The lowest found. A lower one may exist.", "stages": [{"no_barrier": "On the potential the free reactants can fall together into an intermediate with both the old and the new bonds with no barrier. ωB97X-D3(BJ) single points at 18 places on that approach, from +6 to -163 kJ/mol over those molecules in their lowest spins, show none over 4 kJ/mol, though one between two of them wouldn't show, and that functional and basis tend to bind more than ωB97M-V does."}, {"no_saddle_in_DFT": "The potential has one between an intermediate with both the old and the new bonds and the products' complex. DFT converged no saddle from it.", "electronic_energy_of_the_potentials_saddle_over_the_free_reactants_kJ_mol": {"ωB97M-V": -128.2, "PW6B95-D3(BJ)": -127.0, "PBE0-D3(BJ)": -121.0, "r²SCAN-D4": -123.3, "range": "7.2 kJ/mol, 6% of their mean size", "signs": "agree"}}], "lowest_complexes_found": [{"what": "the products' complex", "enthalpy_over_the_free_reactants_at_298_K_kJ_mol": {"ωB97M-V": -221.0, "PW6B95-D3(BJ)": -223.3, "PBE0-D3(BJ)": -222.7, "r²SCAN-D4": -221.6, "range": "2.3 kJ/mol, 1% of their mean size", "signs": "agree"}, "entropy_at_298_K_J_mol_K": -196.1, "parting": ["Rh–O 3.34 Å, order 0.00", "Al–H 1.89 Å, order 0.33"], "forming": ["Rh–H 1.64 Å, order 0.64", "Al–O 1.87 Å, order 0.69; summed over that group's 2 donor atoms, 1.34"], "other_bonds_between_the_two": ["Rh–Al 2.39 Å, order 0.55", "Rh–C 2.10 Å, order 0.74"], "charge_on_the_first_reactants_atoms_e": 0.1}, {"what": "an intermediate with both the old and the new bonds", "enthalpy_over_the_free_reactants_at_298_K_kJ_mol": {"ωB97M-V": -143.3, "PW6B95-D3(BJ)": -146.7, "PBE0-D3(BJ)": -144.7, "r²SCAN-D4": -144.4, "range": "3.4 kJ/mol, 2% of their mean size", "signs": "agree"}, "entropy_at_298_K_J_mol_K": -180.0, "parting": ["Rh–O 2.09 Å, order 0.26", "Al–H 1.78 Å, order 0.41"], "forming": ["Rh–H 1.65 Å, order 0.55", "Al–O 1.83 Å, order 0.69"], "other_bonds_between_the_two": ["Rh–Al 2.67 Å, order 0.25"], "charge_on_the_first_reactants_atoms_e": 0.16}, {"what": "the reactants' complex", "enthalpy_over_the_free_reactants_at_298_K_kJ_mol": {"ωB97M-V": -85.6, "PW6B95-D3(BJ)": -83.2, "PBE0-D3(BJ)": -78.5, "r²SCAN-D4": -77.8, "range": "7.8 kJ/mol, 10% of their mean size", "signs": "agree"}, "entropy_at_298_K_J_mol_K": -182.1, "parting": ["Rh–O 2.09 Å, order 0.31; summed over that group's 2 donor atoms, 0.51", "Al–H 1.62 Å, order 0.91"], "forming": ["Rh–H 4.43 Å, order 0.00", "Al–O 1.96 Å, order 0.41"], "charge_on_the_first_reactants_atoms_e": 0.33}]}], "rates": {"no_saddle": "The methods enter only by the reaction's free energy, so their agreement says nothing of the rate's error.", "°C": [100, 200, 300, 400], "log10_rate_constant_cm3_per_molecule_and_s": {"hard spheres": [-9.5, -9.4, -9.4, -9.4]}, "ωB97M-V_log10_chance_per_collision": [0.0, 0.0, 0.0, 0.0], "ωB97M-V_limited_at_300_°C_by": "the reactants' meeting, so this is only a ceiling, and the need to line up can make the real rate far lower"}, "doubts": ["Some of these results are doubtful; see the notes after them."], "notes_on_the_results": {"doubts": ["A stage of the singlet path has no saddle in DFT, and its rate takes that stage to be no bottleneck.", "At 100 °C and 1 bar a complex's free energy in ωB97M-V is 65 kJ/mol under both the free reactants' and the products'. So once collisions have cooled it the pair can be held there, and the products may come far more slowly than this rate, which counts only free reactants."]}, "run_times": ["search over shapes, conformers and spins, with the learned potential OrbMol-v2 (35 atoms): 163 s on 16 vCPUs (AMD EPYC).", "ωB97X-D3(BJ) relaxations and vibrations, and single points in four functionals, in PySCF (35 atoms): 6,096 s on 16 vCPUs (AMD EPYC).", "search over shapes, conformers and spins, with the learned potential OrbMol-v2, 3 runs (10 to 23 atoms): 15 to 71 s each on 4 vCPUs (AMD EPYC, Intel Xeon).", "ωB97X-D3(BJ) relaxations and vibrations, and single points in four functionals, in PySCF (10 atoms): 106 s on 4 vCPUs (AMD EPYC).", "ωB97X-D3(BJ) relaxations and vibrations, and single points in four functionals, in PySCF, 2 runs (22 to 23 atoms): 1,527 to 1,598 s each on 8 vCPUs (AMD EPYC).", "search for a reaction's path, with the learned potential OrbMol-v2 (45 atoms): 4,732 s on 16 vCPUs (AMD EPYC).", "ωB97X-D3(BJ) single points along a path, in PySCF (45 atoms): 3,293 s on 32 vCPUs (AMD EPYC).", "ωB97X-D3(BJ) saddle search and vibrations, and single points in four functionals, in PySCF (45 atoms): 12,341 s on 32 vCPUs (AMD EPYC).", "ωB97X-D3(BJ) relaxation of a complex, its vibrations, and single points in four functionals, in PySCF, 3 runs (45 atoms): 8,028 to 15,482 s each on 32 vCPUs (AMD EPYC, Intel Xeon)."]}